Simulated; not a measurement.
{"formula": "Sc3AgAl3Si2", "space_group": "P-62m", "property": "Bader charges", "method": {"name": "r²SCAN, with Bader's analysis of the density", "program": "our DFT code", "known_error": "In our tests on over 100 crystals, our DFT code's and VASP's mean charges of an element differed by 0.01 e in the median, and by about 0.3 e at most, in perchlorates, where our DFT code's match a calculation with all the electrons."}, "notes": ["A Bader charge is not an oxidation state: in a salt it's usually smaller, and in an alloy it also counts how the atoms share the space.", "Our own script averages the atoms' charges, and gives any maximum of the density on a bond between two like atoms of a non-metal or metalloid to those atoms.", "Electrons between the atoms, as in an electride, count as an atom's unless the density has a maximum there."], "structure": {"cell": {"a": 6.679, "c": 4.073}, "sites": [["Sc", "3f", 0.4212, 0, 0], ["Ag", "1a", 0, 0, 0], ["Al", "3g", 0.7506, 0, 0.5], ["Si", "2d", "1/3", "2/3", 0.5]], "relaxed_in": "r²SCAN", "starting_structure": "a guess, made by putting other elements into another crystal's structure, and relaxing or resizing it with learned potentials"}, "values": {"mean_charges_e": {"Sc": 1.48, "Ag": -2.63, "Al": 1.11, "Si": -2.57}, "mean_basin_volumes_Å3": {"Sc": 11.7, "Ag": 29.0, "Al": 11.4, "Si": 29.5}}, "ground_state": {"method": "r²SCAN", "program": "our DFT code", "energy_above_hull_meV_per_atom": 13, "magnetic_order": "none"}, "run_times": {"this_property": ["Our DFT code, r²SCAN single point with Bader charges (9 atoms, 768 k-points): 27 s on 4 vCPUs (AMD EPYC)."]}}